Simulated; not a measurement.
{"title": "Ordered monolayers of R–SH (R = octyl) on bare monoclinic ZrO₂(001)", "method": "Plane-wave PAW DFT in VASP 6.6.1, at 0 K with no vibrations. rev-vdW-DF2 relaxed the structures, and r²SCAN+rVV10, optB88-vdW and BEEF-vdW are single points on those. The three vdW-DFs use VASP's recommended PAW datasets at 500 eV, and r²SCAN+rVV10 harder ones at 600 eV. The single points have real-space projectors, a dipole correction and on a metal a finer mesh of k-points than the relaxations. Smearing is Gaussian, of 0.15 eV on a metal and otherwise 0.03, and energies are extrapolated to none. At each density, rigid molecules with extended chains were packed from random starts, the learned potential PET-MAD-S with D3 relaxed and varied the best of those, and DFT relaxed the lowest few. The free molecule is the lowest of up to four conformers, with its chain extended. A second search on the potential began from the lowest arrangements of the heads and their protons that it had found with ethyl tails.", "known_errors": "This kind of calculation missed our marks against measured monolayers, each of which was compared at its measured density, or else at the one with the lowest energy per molecule. For 33 layers the change of work function was off by 0.5 to 0.6 eV (69 to 87%, by the functional), mostly too negative, which is about as poor as guessing one value. Only 8 of those were measured from a clean face, and there rev-vdW-DF2 was off by 0.4 eV (56%). The tilts of 22 were off by 23° (109%), mostly too large. The thicknesses of 13 were off by 18%, and the densities of 18 by 19%, both mostly too small. The energies are unchecked. A second, harder search of 55 random layers found a packing over 0.1 eV lower for 3 of them, by up to 0.3 eV (16%). It moved their changes of work function, which depend strongly on the packing, by about 0.14 eV (12%) on average, and by up to 1.6 eV. Finer k-points moved 16 layers' energies by at most 0.02 eV (0.3% on average). The layer is a perfect crystal with at most three molecules in its cell, on a flat face. So small a cell can space the heads unevenly, which overstates a layer's crowding. A real layer has disordered chains, domains and pinholes, and may rebuild the face, as thiolates do on Cu, Ag and Au by binding adatoms. The search started from the stated form of the head, with acidic protons free to move, so another form may be lower. No barrier to forming the layer, or to its falling apart, was calculated. The energies leave out the entropy that a gas loses on binding, and any solvent, so they don't by themselves say which density forms. ", "face": {"name": "bare monoclinic ZrO₂(001)", "made": "The slab was cut from the bulk crystal, with 4 trilayers, of which the lowest is held. Its back is bare and relaxed. It keeps the lattice constants of r²SCAN+rVV10, and was relaxed again in each layer's own cell.", "reference": "In some cells the clean face takes another form, which in rev-vdW-DF2 lowers its energy by 0.14 eV per nm², and changes its work function by +0.34 eV. The energies and changes of work function all count from that form, whose gain per area and vacuum level are from runs in one such cell."}, "molecule": {"formula": "C₈H₁₈S", "smiles": "SCCCCCCCC", "R": "octyl"}, "equation": "R–SH → RS* + H*", "notation": "* marks what is on the face, and a negative energy is downhill from the clean face and the gas. The H* is on one of the face's anions. A tilt is from the face's normal, and the thickness runs from the clean face's highest atom to each molecule's highest, both other than H, and is averaged over the cell's molecules. The change of work function is that of the vacuum level over the face, against that under the slab. It leaves out band bending.", "layers": [{"molecules_per_nm²": 3.73, "area_per_molecule_Å²": 26.8, "molecules_in_the_cell": 1, "k_points": "3×3", "energy_of_the_equation_per_molecule_eV": {"rev-vdW-DF2": -1.99, "r²SCAN+rVV10": -2.21, "optB88-vdW": -2.31, "BEEF-vdW": -1.34}, "energy_per_area_in_rev-vdW-DF2_eV_per_nm²": -7.4, "change_of_work_function_eV": {"rev-vdW-DF2": -1.41, "r²SCAN+rVV10": -1.39, "optB88-vdW": -1.41, "BEEF-vdW": -1.34}, "tilt_of_each_tail_degrees": [49], "thickness_Å": 7.9, "gauche_bonds_within_the_cell's_tails": 0, "each_molecule's_bonds_to_the_face_Å": ["S–Zr 2.64, S–Zr 2.94"], "packings_relaxed_with_the_potential": 180, "DFT's_other_packings_above_it_eV_per_molecule": [0.01, 0.09]}, {"molecules_per_nm²": 2.48, "area_per_molecule_Å²": 40.2, "molecules_in_the_cell": 2, "k_points": "2×3", "energy_of_the_equation_per_molecule_eV": {"rev-vdW-DF2": -1.93, "r²SCAN+rVV10": -2.15, "optB88-vdW": -2.25, "BEEF-vdW": -1.41}, "energy_per_area_in_rev-vdW-DF2_eV_per_nm²": -4.8, "change_of_work_function_eV": {"rev-vdW-DF2": -1.02, "r²SCAN+rVV10": -1.0, "optB88-vdW": -1.01, "BEEF-vdW": -0.96}, "tilt_of_each_tail_degrees": [73, 57], "thickness_Å": 5.7, "gauche_bonds_within_the_cell's_tails": 0, "each_molecule's_bonds_to_the_face_Å": ["S–Zr 2.57, S–Zr 3.24", "S–Zr 2.53, S–Zr 3.18"], "packings_relaxed_with_the_potential": 390, "DFT's_other_packings_above_it_eV_per_molecule": [0.01, 0.04], "notes_on_the_results": {"doubts": ["One of the face's O has moved by 2.2 Å under the layer, and the values include that change of the face."]}}], "between_the_densities": {"molecules_per_nm²_with_the_lowest_energy_per_molecule": {"rev-vdW-DF2": 3.73, "r²SCAN+rVV10": 3.73, "optB88-vdW": 3.73, "BEEF-vdW": 2.48}, "one_density_is_within_0.05_eV_of_the_lowest_in_every_method": false, "energy_of_each_added_molecule_eV": {"from 2.48 to 3.73 per nm²": {"rev-vdW-DF2": -2.1, "r²SCAN+rVV10": -2.3, "optB88-vdW": -2.4, "BEEF-vdW": -1.2}}, "note": "An added molecule's energy is a small difference between two layers, which magnifies their errors several times."}, "structure_of_one_layer": {"molecules_per_nm²": 3.73, "cell_Å": [[5.128, 0.0, 0.0], [0.0, 5.232, 0.0], [0.0, 0.0, 42.0]], "atoms_Å": ["O 4.07 3.73 1.00 held", "O 1.31 1.07 1.24 held", "Zr 2.83 5.00 1.90 held", "Zr 0.12 2.43 2.08 held", "O 1.55 3.73 2.69 held", "O 3.70 1.30 2.99 held", "O 3.97 3.99 3.59", "O 0.91 1.60 4.01", "Zr 2.52 2.83 4.50", "Zr 4.81 0.21 4.84", "O 1.28 4.22 5.31", "O 3.24 1.30 5.78", "O 3.66 3.86 6.21", "O 0.46 0.95 6.75", "Zr 2.13 4.99 7.15", "Zr 4.38 2.38 7.54", "O 0.91 3.56 7.94", "O 2.85 1.25 8.47", "O 3.27 3.92 8.86", "O 0.03 1.71 9.50", "Zr 1.66 2.90 9.87", "Zr 4.03 0.13 10.11", "O 0.56 4.36 10.57", "O 2.51 1.32 11.04", "S 3.09 4.02 12.19", "C 4.42 2.93 12.81", "C 4.04 2.09 14.02", "C 5.24 1.25 14.48", "C 4.95 0.31 15.65", "C 6.20 -0.44 16.10", "C 5.95 -1.41 17.26", "C 7.23 -2.09 17.75", "C 6.99 -3.06 18.90", "H 5.29 3.57 13.04", "H 4.74 2.26 11.98", "H 3.20 1.42 13.80", "H 3.70 2.75 14.84", "H 6.07 1.93 14.76", "H 5.61 0.65 13.62", "H 4.16 -0.40 15.35", "H 4.54 0.89 16.50", "H 6.62 -0.99 15.24", "H 6.97 0.29 16.40", "H 5.49 -0.86 18.11", "H 5.21 -2.17 16.96", "H 7.96 -1.33 18.05", "H 7.69 -2.63 16.90", "H 6.28 -3.86 18.61", "H 7.92 -3.55 19.23", "H 6.56 -2.54 19.77", "H 2.36 1.21 12.00"]}, "run_times": ["rev-vdW-DF2 relaxation of a molecule in VASP, with the learned potential PET-MAD-S choosing the steps, 2 runs (27 atoms): 268 to 273 s each on 32 vCPUs (AMD EPYC).", "single points of a molecule in VASP, in rev-vdW-DF2, optB88-vdW, BEEF-vdW (27 atoms): 271 s on 32 vCPUs (AMD EPYC).", "single points of a molecule in VASP, in r²SCAN+rVV10 (27 atoms): 659 s on 32 vCPUs (AMD EPYC).", "search over packings with the learned potential PET-MAD-S and D3, 6 runs (33 to 51 atoms): 112 to 240 s each on 16 vCPUs (AMD EPYC, Intel Xeon).", "rev-vdW-DF2 relaxation in VASP, with the learned potential PET-MAD-S choosing the steps, 8 runs (51 to 126 atoms): 206 to 2,080 s each on 32 vCPUs (AMD EPYC, Intel Xeon).", "rev-vdW-DF2 relaxation in VASP, with the learned potential PET-MAD-S choosing the steps, 2 runs (24 atoms): 339 to 353 s each on 16 vCPUs (AMD EPYC).", "single points in VASP, in rev-vdW-DF2, optB88-vdW, BEEF-vdW, 3 runs (51 to 126 atoms): 261 to 1,496 s each on 32 vCPUs (AMD EPYC, Intel Xeon).", "single points in VASP, in r²SCAN+rVV10, 4 runs (24 to 126 atoms): 274 to 2,630 s each on 32 vCPUs (AMD EPYC).", "single points in VASP, in rev-vdW-DF2, with spin, 2 runs (51 to 126 atoms): 211 to 766 s each on 32 vCPUs (AMD EPYC).", "single points in VASP, in rev-vdW-DF2, optB88-vdW, BEEF-vdW (24 atoms): 311 s on 16 vCPUs (AMD EPYC).", "search over packings with the learned potential PET-MAD-S and D3, 6 runs (90 to 126 atoms): 479 to 1,361 s each on 32 vCPUs (AMD EPYC, Intel Xeon)."]}